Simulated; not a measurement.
{"formula": "K2SbF6", "space_group": "P4_2/mnm", "property": "Bader charges", "method": {"name": "r²SCAN, with Bader's analysis of the density", "program": "our DFT code", "known_error": "In our tests on over 100 crystals, our DFT code's and VASP's mean charges of an element differed by 0.01 e in the median, and by about 0.3 e at most, in perchlorates, where our DFT code's match a calculation with all the electrons."}, "notes": ["A Bader charge is not an oxidation state: in a salt it's usually smaller, and in an alloy it also counts how the atoms share the space.", "Our own script averages the atoms' charges, and gives any maximum of the density on a bond between two like atoms of a non-metal or metalloid to those atoms.", "The values leave out spin–orbit coupling.", "The remaining notes are on the crystal's structure and ground state.", "r²SCAN can choose the wrong magnetic order, or give one to a crystal that really has none."], "caution": "The crystal's structure or ground state is in some doubt; see the notes after the results.", "structure": {"cell": {"a": 5.586, "c": 11.382}, "sites": [["K", "4e", 0, 0, 0.3365], ["Sb", "2a", 0, 0, 0], ["F", "4f", 0.2582, 0.2582, 0], ["F", "8j", 0.3253, 0.3253, 0.3676]], "relaxed_in": "r²SCAN", "starting_structure": "a guess, made by putting other elements into a known structure and scaling its cell"}, "values": {"mean_charges_e": {"K": 0.91, "Sb": 2.79, "F": -0.77}, "mean_basin_volumes_Å3": {"K": 20.4, "Sb": 11.6, "F": 18.5}}, "ground_state": {"method": "r²SCAN", "program": "our DFT code", "energy_above_hull_meV_per_atom": 113, "magnetic_order": "antiferromagnetic", "kind_of_order_is_decided_in_this_method": false}, "notes_on_the_results": {"notes": ["The basins leave out 8% of the cell, where the density is under 0.001 electrons per bohr³.", "The remaining notes are on the crystal's structure and ground state.", "The magnetic order is undecided, since the lowest states are too close to rank with confidence.", "The gap depends on the order: in r²SCAN and on the same k-points, another state, with a net moment of 1.0 μB per formula unit, has a gap that is 0.26 eV narrower.", "Where a spin is spread over several atoms, as here, the gap in r²SCAN was typically about half of HSE06's in our tests.", "By the formula's charges, its Sb has a partly filled s shell, so in the real crystal those ions may split into two valences, and have no moments. In our tests the lowest forms of BaBiO₃, SrBiO₃ and BiO₂ had two Bi sites and no moments."]}, "run_times": {"this_property": ["Our DFT code, r²SCAN single point with Bader charges (36 atoms, 64 k-points, spin-polarised): 41 s on 16 vCPUs (Intel Xeon)."]}}